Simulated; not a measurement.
{"film": "amorphous In–Ga–Zn oxide (In:Ga:Zn = 3:1:1)", "defect": "an added N₂ molecule", "method": "Plane-wave PAW DFT in our DFT code, at the one k-point (¼, ¼, ¼) and at the film's own fixed lattice. r²SCAN found the structures, with the middle of a smooth cutoff at 330 eV in the searches and then at 540 eV. HSE06, DD-PBE0 and HISS are single points at those structures, at 510 eV. DD-PBE0 has 1/ε∞ = 0.26 of exact exchange, by the film's calculated ε∞, and HISS is a double range-separated hybrid. An even number of electrons was relaxed without spin, and then tested for a lower magnetic state in r²SCAN, but not in the hybrids. \"HSE06, relaxed\" is no single point, but has each structure converged again in HSE06. At each charge DFT relaxed starting structures about the site. Where a first round of those gave a form of the wanted sort, with an even number of electrons, a learned potential proposed more. The lowest form of that sort was taken, which needn't be the lowest in the cell. Where hops were searched, it then settled, step by step, into any lower minimum that it reaches with its charge kept, either over less than 0.2 eV or, if that minimum is no hop away, by a way no higher than its lowest hop. The film wasn't annealed about it. Only whole, neutral N₂ was searched. The first starts lay within about 3.5 Å of the chosen O, and were followed wherever they relaxed to. No dispersion correction was added, which would lower a molecule's energy in the film. Its turning and rattling are treated as harmonic vibrations, which is crude in a wide void. A hop moves the defect by over 1.5 Å, or changes which anions are bonded to each other. It keeps its charge all the way, and in r²SCAN has a barrier back of at least 0.15 eV. Ways on which the charge leaves for a band weren't aimed at, and don't count. A hop may only cross the void that it's in, and leaving that can take several times as much, so the lowest doesn't show how mobile it is. It starts beside its cell's widest void, so the barriers to leaving that are probably higher than those between narrower places. A hop's barrier is r²SCAN's highest saddle over the start, with no zero-point energy or correction for images. Where it has several, those within 0.1 eV of that one were tested too, and some lower ones, as where its prefactor is large. Its rate adds the waiting time over any of them that lengthens the wait by a quarter or more in some method. An untested one may still be the slowest. A rate is along that one way, and counts no time in any minimum but the start. A hop's end may fall further. A single hop may be undone, so these aren't the activation energies of diffusion. Rates are from harmonic transition-state theory with quantum modes and no thermal expansion, times Skodje and Truhlar's tunnelling factor for a parabolic barrier. A prefactor is one saddle's rate divided by exp(−barrier/kT), so it includes the zero-point energy, which the barrier leaves out. Every method's rate has r²SCAN's prefactor, in which any other mode within 15 cm⁻¹ of zero counts as 15. A hop is a site's lowest of its sort in r²SCAN, even where the defect would sooner ionise. A site has no value where none of that sort was converged, and may have none where its search suggests a lower one, so those that have one needn't be typical. Nor has it one in a method in which the hop is shallow, with a filled level at its start or a counted saddle over the conduction edge or within 0.3 eV of it. Of a site's hops that end with the same sort of bonds among anions, only the lowest counts, and none does where a lower way was left unjoined. Two sites that lead to one form and hop count once. Each quantity is over the sites that have it in all the methods shown, if there are at least four, and a method that lacks over a fifth of its sites isn't shown. Any groups are by the metals about the defect's anion at the start.", "film's_making": "The film is modelled by 8 cubic, periodic and stoichiometric cells of 168 atoms, with no surface and no hydrogen of their own. A learned potential cooled each from a melt, at 10 K/ps from 1,900 to 700 K, at no pressure. r²SCAN relaxed the cells to zero pressure, though a cube keeps a shear stress of about 1 GPa, and aged them: it put a vacancy (neutral, and +2) or a proton at each O, or a hydride beside each metal atom, relaxed, undid that and relaxed again, and kept any form that was over 0.04 eV lower with no O–O or metal–metal bond. A wider search can still find lower ones. A sputtered or ALD film isn't made so, and its structure may differ.", "known_errors": {"hops": "At 14 sites of seven such defects in two compositions, r²SCAN's search was repeated with about twice the starts and paths. Two, of F and Cl in an O's place, found lower starts and hadn't ended. Of the others' 14 lowest barriers, eight stayed within 0.05 eV, and six fell, by 3 to 23%, so a lower hop is often missed. Converged again in cells four times as large, in r²SCAN at the lower cutoff, 13 barriers moved by 0.06 eV (root mean square; 4% of their mean), and one of them by about 20%. Another, which moves 26 atoms, didn't converge there. At the same structures, 94 r²SCAN barriers, none of them O₂'s, differed in VASP by 0.05 eV (root mean square; 4% of their mean), and the oxide ion's by 9%. Against the RPA at the same structures, 131 barriers of F, Cl, N₂ and the oxide ion differed by 8% in r²SCAN, 4% in HSE06, 5% in DD-PBE0 and 14% in HISS (root mean squares, over their mean of 1.3 eV). These defects' prefactors weren't tested, and nor was the harmonic approximation."}, "lab_check": {"hops": "We know of no measured barrier or rate that is surely this defect's, so these values are unchecked."}, "density_g/cm³": 6.27, "sites": "8 in 8 cells, each an O that was chosen beside its cell's widest void", "sites_at_which_a_hop_was_found,_by_charge": {"0": 8}, "the barrier of the lowest hop found at charge 0 (N₂ moves to another place), in eV": {"sites": 7, "mean": {"r²SCAN": 2.26, "HSE06": 2.27, "DD-PBE0": 2.27, "HISS": 2.29, "HSE06, relaxed": 2.26}, "standard_deviation": {"r²SCAN": 0.68, "HSE06": 0.74, "DD-PBE0": 0.74, "HISS": 0.81, "HSE06, relaxed": 0.74}, "least": {"r²SCAN": 0.98, "HSE06": 1.01, "DD-PBE0": 1.01, "HISS": 1.08, "HSE06, relaxed": 0.99}, "most": {"r²SCAN": 3.14, "HSE06": 3.39, "DD-PBE0": 3.41, "HISS": 3.71, "HSE06, relaxed": 3.35}}, "log10 of the rate per second of the lowest hop found at charge 0 (N₂ moves to another place), at 100 °C": {"sites": 6, "mean": {"r²SCAN": -17.7, "HSE06": -18.0, "DD-PBE0": -18.0, "HISS": -18.5, "HSE06, relaxed": -17.9}, "standard_deviation": {"r²SCAN": 10.2, "HSE06": 11.1, "DD-PBE0": 11.1, "HISS": 11.9, "HSE06, relaxed": 11.0}}, "log10 of the rate per second of the lowest hop found at charge 0 (N₂ moves to another place), at 250 °C": {"sites": 6, "mean": {"r²SCAN": -9.1, "HSE06": -9.4, "DD-PBE0": -9.4, "HISS": -9.7, "HSE06, relaxed": -9.3}, "standard_deviation": {"r²SCAN": 7.4, "HSE06": 8.0, "DD-PBE0": 8.0, "HISS": 8.6, "HSE06, relaxed": 8.0}}, "log10 of the rate per second of the lowest hop found at charge 0 (N₂ moves to another place), at 400 °C": {"sites": 6, "mean": {"r²SCAN": -4.4, "HSE06": -4.6, "DD-PBE0": -4.6, "HISS": -4.8, "HSE06, relaxed": -4.5}, "standard_deviation": {"r²SCAN": 5.9, "HSE06": 6.3, "DD-PBE0": 6.3, "HISS": 6.7, "HSE06, relaxed": 6.3}}}